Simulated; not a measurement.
{"formula": "FrBO2", "space_group": "R-3c", "property": "Bader charges", "method": {"name": "r²SCAN, with Bader's analysis of the density", "program": "our DFT code", "known_error": "In our tests on over 100 crystals, our DFT code's and VASP's mean charges of an element differed by 0.01 e in the median, and by about 0.3 e at most, in perchlorates, where our DFT code's match a calculation with all the electrons."}, "notes": ["A Bader charge is not an oxidation state: in a salt it's usually smaller, and in an alloy it also counts how the atoms share the space.", "Our own script averages the atoms' charges, and gives any maximum of the density on a bond between two like atoms of a non-metal or metalloid to those atoms.", "The values leave out spin–orbit coupling.", "The remaining notes are on the crystal's structure and ground state.", "Nearly all the compounds of Fr from which the hull is built are copies of like elements' compounds, so a missing competing phase is likelier than usual.", "The gap in r²SCAN is typically 20 to 30% too narrow, by our tests."], "values": {"mean_charges_e": {"Fr": 0.89, "B": 2.4, "O": -1.64}, "mean_basin_volumes_Å3": {"Fr": 39.7, "B": 1.9, "O": 18.9}}, "structure": {"cell": {"a": 13.99, "c": 8.567}, "sites": [["Fr", "18e", 0.4438, 0, 0.25], ["B", "18e", 0.1034, 0, 0.25], ["O", "18e", 0.1977, 0, 0.25], ["O", "18e", 0.9013, 0, 0.25]], "relaxed_in": "r²SCAN", "starting_structure": "a guess, made by putting other elements into another crystal's structure, with its cell estimated from like compounds, by learned potentials and a fit to DFT's volumes"}, "ground_state": {"method": "r²SCAN", "program": "our DFT code", "energy_above_hull_meV_per_atom": 0, "magnetic_order": "none"}, "run_times": {"this_property": ["Our DFT code, r²SCAN single point with Bader charges (24 atoms, 5×5×5 k-mesh): 22 s on 16 vCPUs (Intel Xeon)."]}}